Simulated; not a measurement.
{"formula": "RaAcAgS3", "space_group": "C2/m", "property": "band gap", "method": {"name": "HSE06, without phonons or spin–orbit coupling, but for the values that name the coupling", "program": "dft", "known_error": "In our tests on 80 compounds of Cu or Ag, HSE06 missed the measured gap by 0.35 eV on average, and was usually too narrow."}, "notes": ["The change that spin–orbit coupling makes to the gap is from HSE06 made self-consistent with it.", "The remaining notes are on the crystal's structure and ground state.", "Nearly all the compounds of Ra from which the hull is built are copies of like elements' compounds, so a missing competing phase is likelier than usual."], "structure": {"cell": {"a": 18.574, "b": 4.333, "c": 8.783, "beta": 104.23}, "sites": [["Ag", "4i", 0.0203, 0, 0.7103], ["Ra", "4i", 0.3687, 0, 0.9316], ["Ac", "4i", 0.3374, 0, 0.4144], ["S", "2a", 0, 0, 0], ["S", "2d", 0, 0.5, 0.5], ["S", "4i", 0.1719, 0, 0.3585], ["S", "4i", 0.1729, 0, 0.8187]], "relaxed_in": "r²SCAN+rVV10", "starting_structure": "a guess, made by putting other elements into another crystal's structure, with its cell estimated from like compounds, by learned potentials and a fit to DFT's volumes"}, "values": {"band_gap_eV": 2.23, "gap_type": "direct", "valence_top_at": "Γ", "conduction_bottom_at": "Γ", "least_direct_gap_eV": 2.23, "band_gap_with_spin_orbit_eV": 2.21, "least_direct_gap_with_spin_orbit_eV": 2.21}, "ground_state": {"method": "r²SCAN+rVV10", "program": "dft", "energy_above_hull_meV_per_atom": 44, "band_gap_eV": 1.57, "band_gap_with_spin_orbit_eV": 1.55, "magnetic_order": "none"}, "run_times": {"this_property": ["HSE06 single point with band energies (12 atoms, 36 k-points, bands at 4 k-points): 17 s on 32 vCPUs (AMD EPYC).", "HSE06 single point (12 atoms, 15 k-points): 8 s on 16 vCPUs (AMD EPYC).", "HSE06+SOC single point (12 atoms, 15 k-points): 4.0 min on 32 vCPUs (AMD EPYC).", "Together these used 2.3 vCPU-hours."]}}